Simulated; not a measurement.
{"material": "P6₃/mmc Ti₂AlN(0001) on I4₁22 CdAs₂(100)", "family": "metals on semiconductors and insulators", "design": {"substrate": "CdAs2", "film": "Ti2AlN", "fit": 1}, "method": "One abrupt interface between two stoichiometric slabs in vacuum, at 0 K, with the film strained to the substrate. Each crystal was relaxed beforehand in r²SCAN+rVV10 in VASP. The learned potential PET-MAD ranked its faces and endings, and with D3 chose the arrangement, and but for a ferromagnet set the film's thinning and inner displacements and each slab's far face, which DFT holds as they are. r²SCAN+rVV10 in our DFT code (PAW, 480 eV, dipole correction) relaxed up to 6 Å on each side of the interface, and the same atoms of each slab alone, for up to three pairs of endings. The values are those of the pair with the highest work of separation less what its two cuts cost in the potential. Band edges are those of the unstrained bulk crystals in HSE06, plus any spin–orbit shift from r²SCAN in VASP, lined up by the atoms' potentials in each slab's middle, and followed to the interface along any field there.", "check_against_measurements": {"summary": "The barriers were compared with published measurements on 249 pairs, whatever face was measured and with a pair's two barriers related by its measured gap, and were 0.45 eV off for electrons and 0.53 for holes (root mean square), with the largest misses on wide gaps. Their differences between two substrates under one metal beat predicting none, though for electrons only narrowly without the gaps of over 5 eV, but those between two metals on one substrate didn't: they were 0.44 eV off against 0.38, though 70% of those measured at 0.2 eV or more had the right sign. The works were compared with those of 62 pairs, mostly from liquid drops on ceramics or glass and then raised by 28% (the median by which the solid metals' calculated surface energies exceed their liquids' measured surface tensions), and were 0.76 J/m² too high on average, most of all on nitrides, SiC and diamond, and their differences were worse than predicting none (1.04 against 0.54 J/m²). The dipole is unchecked. Where two metals' barriers were calculated to differ by 0.65 eV or more, the measured difference was typically a third of that, so a ranking of metals is the calculation's, and may not hold in real contacts. The 25 electron barriers that were calculated at 0.6 eV or less, with 1.5 eV or more for holes, were 0.5 eV too low on average. About a fifth of the library was added after this comparison: most of its magnets, ordered alloys and semimetals, every crystal of over 24 atoms, and those with Pr, Nd or a noble gas. Eleven electron barriers with those metals, seven of them Cr's, were then 0.77 eV off, or 0.43 without Cr on BN, which was 2.2 eV too low. Three more were stopped unfinished.", "properties": {"electron barrier": {"bar": "missed, with an error in a change of substrate of 0.63 eV, against a bar of 0.40 and 1.31 for predicting no change", "least_change_taken_as_resolved": "0.65 eV"}, "hole barrier": {"bar": "missed, with an error in a change of substrate of 0.80 eV, against a bar of 0.40 and 1.71 for predicting no change", "least_change_taken_as_resolved": "0.8 eV"}}, "failed": {"a barrier's change between two metals on one substrate": "an error of 0.44 eV, against a bar of 0.40 and 0.38 for predicting no change", "work of separation": "an error in a change of 1.04 J/m², against a bar of 0.45 and 0.54 for predicting no change"}}, "warnings": ["Nothing tests whether the two crystals would react, or whether this interface could be grown. Other faces, endings or oxygen contents can give very different values."], "caution": "Some of these results are doubtful; see the notes after them.", "substrate": {"formula": "CdAs2", "space_group": "I4_122", "lattice_lengths_A": [7.997, 7.997, 4.701], "face": "(100)", "cells_in_the_ending": 1, "outer_planes_before_relaxing": "Cd, As at 0.5 Å, As₂ at 2.0 Å", "hse06_gap_eV": 0.91, "spin_orbit_coupling_included": true, "bare_ionisation_energy_eV": 4.5, "bare_electron_affinity_eV": 3.59}, "film": {"formula": "Ti2AlN", "space_group": "P6_3/mmc", "lattice_lengths_A": [2.975, 2.975, 13.605], "face": "(0001)", "cells_in_the_ending": 1, "outer_planes_before_relaxing": "Ti, N at 1.2 Å, Ti at 2.3 Å", "bare_work_function_eV": 4.92}, "fit": "14 cells of Ti₂AlN(0001) on 3 of CdAs₂(100), with [5-4-10] along [010], in 112.8 Å² and 220 atoms; the film is strained by +3.4% and +1.6% in the plane and −1.2% along its normal", "values": {"electron_barrier_eV": 0.02, "hole_barrier_eV": 0.89, "work_of_separation_J_per_m2": 3.66, "shortest_distance_across_A": 2.46, "interface_dipole_eV": 1.31}, "standard_errors": {"electron_barrier_eV": 0.2, "hole_barrier_eV": 0.2}, "definitions": {"electron_barrier_eV": "The substrate's conduction edge less the Fermi level.", "hole_barrier_eV": "The Fermi level less the substrate's valence edge.", "work_of_separation_J_per_m2": "The energy to part the interface into two relaxed slabs, with the film still strained.", "shortest_distance_across_A": "The shortest distance between an atom of the substrate and one of the film.", "interface_dipole_eV": "How far joining raises the film's levels against the substrate's, from where a common vacuum level puts them.", "standard_errors": "Rough allowances for tied endings, a field in a slab or charge in r²SCAN's bands. They aren't statistical, and leave out the method's own error."}, "search": ["the learned potential PET-MAD, with D3's dispersion, relaxed 64 placings of 2 pairs of endings, and has a work of separation of 4.01 J/m² for this one", "CdAs₂ ends, before relaxing and in one cell of its face, in Cd, As at 0.5 Å, As₂ at 2.0 Å", "Ti₂AlN ends, before relaxing and in one cell of its face, in Ti, N at 1.2 Å, Ti at 2.3 Å"], "other_endings": [], "bonding": "shortest distance across 2.46 Å (Ti–As, the film's atom first); contacts within 1.17 times their covalent radii and 0.7 Å of both atoms' shortest: Ti–As 23.9 per nm² at 2.46–2.88 Å, Ti–Cd 8.0 per nm² at 2.86–3.14 Å", "structure": {"cell_A": [[0.0, 7.997, 0.0], [-14.103, 0.0, 0.0], [0.0, 0.0, 50.4]], "symbols": "Cd As As As As Cd Cd As As As As Cd Cd As As As As Cd Cd As As As As Cd Cd As As As As Cd Cd As As As As Cd Cd As As As As Cd Cd As As As As Cd Cd As As As As Cd Cd As As As As Cd Cd As As As As Cd Cd As As As As Cd Cd As As As As Cd Cd As As As As Cd Cd As As As As Cd Cd As As As As Cd Cd As As As As Cd Cd As As As As Cd Al Ti N Ti Al Ti N Ti Al Ti N Ti Al Ti N Ti Al Ti N Ti Al Ti N Ti Al Ti N Ti Al Ti N Ti Al Ti N Ti Al Ti N Ti Al Ti N Ti Al Ti N Ti Al Ti N Ti Al Ti N Ti Al Ti N Ti Al Ti N Ti Al Ti N Ti Al Ti N Ti Al Ti N Ti Al Ti N Ti Al Ti N Ti Al Ti N Ti Al Ti N Ti Al Ti N Ti Al Ti N Ti Al Ti N Ti Al Ti N Ti Al Ti N Ti", "substrate_atoms": 108, "positions_from_the_learned_potential_A": [[-4.62, 0.51, 7.57], [-7.41, 2.21, 7.65], [-8.81, 3.61, 9.09], [-6.55, 0.55, 9.27], [-5.24, 2.1, 10.66], [-7.1, 4.06, 11.08], [-8.31, 0.09, 11.34], [-5.29, 5.99, 11.7], [-6.46, 7.51, 13.2], [-8.81, 4.48, 13.2], [-7.64, 6.0, 14.72], [-4.7, 0.0, 15.2], [-5.88, 4.0, 15.2], [-7.64, 2.0, 15.69], [-8.81, 3.51, 17.2], [-6.46, 0.48, 17.2], [-5.29, 2.0, 18.72], [-7.05, 4.0, 19.2], [-8.23, 0.0, 19.2], [-5.29, 6.0, 19.68], [-6.46, 7.51, 21.2], [-8.81, 4.48, 21.2], [-7.64, 6.0, 22.71], [-4.7, 0.0, 23.2], [-5.88, 4.0, 23.2], [-7.64, 2.0, 23.68], [-8.81, 3.51, 25.2], [-6.46, 0.48, 25.2], [-5.27, 1.96, 26.66], [-7.12, 3.88, 27.36], [-7.75, 7.46, 27.29], [-5.48, 6.01, 27.61], [-5.02, 6.52, 29.91], [-8.64, 3.82, 29.73], [-5.79, 3.14, 29.84], [-2.15, 7.75, 29.41], [-14.02, 0.51, 7.57], [-2.71, 2.21, 7.65], [-4.11, 3.61, 9.09], [-1.85, 0.55, 9.27], [-0.54, 2.1, 10.66], [-2.4, 4.06, 11.08], [-3.61, 0.09, 11.34], [-0.59, 5.99, 11.7], [-1.76, 7.51, 13.2], [-4.11, 4.48, 13.2], [-2.94, 6.0, 14.72], [-0.0, 0.0, 15.2], [-1.18, 4.0, 15.2], [-2.94, 2.0, 15.69], [-4.11, 3.51, 17.2], [-1.76, 0.48, 17.2], [-0.59, 2.0, 18.72], [-2.35, 4.0, 19.2], [-3.53, 0.0, 19.2], [-0.59, 6.0, 19.68], [-1.76, 7.51, 21.2], [-4.11, 4.48, 21.2], [-2.94, 6.0, 22.71], [-0.0, 0.0, 23.2], [-1.18, 4.0, 23.2], [-2.94, 2.0, 23.68], [-4.11, 3.51, 25.2], [-1.76, 0.48, 25.2], [-0.52, 1.97, 26.7], [-2.52, 3.75, 27.3], [-3.69, 7.69, 26.81], [-1.23, 6.07, 27.51], [-12.95, 7.35, 29.8], [-3.01, 2.48, 29.73], [-0.99, 5.02, 29.79], [-14.04, 2.06, 29.38], [-9.32, 0.51, 7.57], [-12.11, 2.21, 7.65], [-13.51, 3.61, 9.09], [-11.25, 0.55, 9.27], [-9.94, 2.1, 10.66], [-11.8, 4.06, 11.08], [-13.01, 0.09, 11.34], [-10.0, 5.99, 11.7], [-11.16, 7.51, 13.2], [-13.51, 4.48, 13.2], [-12.34, 6.0, 14.72], [-9.4, 0.0, 15.2], [-10.58, 4.0, 15.2], [-12.34, 2.0, 15.69], [-13.51, 3.51, 17.2], [-11.16, 0.48, 17.2], [-9.99, 2.0, 18.72], [-11.75, 4.0, 19.2], [-12.93, 0.0, 19.2], [-9.99, 6.0, 19.68], [-11.16, 7.51, 21.2], [-13.51, 4.48, 21.2], [-12.34, 6.0, 22.71], [-9.4, 0.0, 23.2], [-10.58, 4.0, 23.2], [-12.34, 2.0, 23.68], [-13.51, 3.51, 25.2], [-11.16, 0.48, 25.2], [-9.93, 1.91, 26.68], [-11.52, 4.11, 27.03], [-12.91, 7.43, 27.07], [-10.19, 6.42, 27.42], [-7.72, 0.7, 29.79], [-11.94, 4.09, 29.74], [-9.87, 6.47, 29.79], [-10.64, 1.48, 29.32], [-11.92, 4.28, 42.83], [-10.56, 3.15, 40.63], [-12.24, 2.58, 39.48], [-11.91, 4.3, 38.35], [-10.56, 3.16, 36.17], [-11.9, 4.32, 33.94], [-12.24, 2.62, 32.83], [-10.54, 3.15, 31.69], [-9.9, 6.57, 42.83], [-8.55, 5.44, 40.63], [-10.23, 4.87, 39.48], [-9.89, 6.58, 38.35], [-8.55, 5.45, 36.17], [-9.91, 6.58, 33.95], [-10.23, 4.87, 32.81], [-8.58, 5.41, 31.73], [-10.91, 1.42, 42.83], [-9.56, 0.3, 40.63], [-11.24, 7.72, 39.48], [-10.9, 1.44, 38.35], [-9.55, 0.31, 36.17], [-10.9, 1.45, 33.95], [-11.24, 7.74, 32.81], [-9.5, 0.27, 31.68], [-6.88, 5.99, 42.83], [-5.53, 4.87, 40.63], [-7.21, 4.3, 39.48], [-6.87, 6.01, 38.35], [-5.53, 4.88, 36.17], [-6.88, 6.0, 33.99], [-7.22, 4.28, 32.87], [-5.55, 4.84, 31.77], [-7.89, 0.85, 42.83], [-6.54, 7.72, 40.63], [-8.21, 7.15, 39.48], [-7.88, 0.87, 38.35], [-6.53, 7.73, 36.17], [-7.89, 0.86, 33.98], [-8.21, 7.14, 32.85], [-6.52, 7.7, 31.76], [-8.9, 3.71, 42.83], [-7.54, 2.58, 40.63], [-9.22, 2.01, 39.48], [-8.88, 3.73, 38.35], [-7.54, 2.59, 36.17], [-8.89, 3.72, 33.97], [-9.21, 2.0, 32.83], [-7.52, 2.56, 31.73], [-3.86, 5.42, 42.83], [-2.51, 4.29, 40.63], [-4.18, 3.73, 39.48], [-3.85, 5.44, 38.35], [-2.5, 4.3, 36.17], [-3.84, 5.43, 33.99], [-4.19, 3.72, 32.86], [-2.48, 4.29, 31.69], [-4.87, 0.28, 42.83], [-3.51, 7.15, 40.63], [-5.19, 6.58, 39.48], [-4.85, 0.3, 38.35], [-3.51, 7.16, 36.17], [-4.86, 0.3, 34.0], [-5.19, 6.57, 32.94], [-3.52, 7.15, 31.81], [-5.88, 3.14, 42.83], [-4.52, 2.01, 40.63], [-6.2, 1.44, 39.48], [-5.86, 3.16, 38.35], [-4.52, 2.02, 36.17], [-5.88, 3.14, 34.01], [-6.2, 1.42, 32.87], [-4.53, 2.06, 31.77], [-0.84, 4.85, 42.83], [-13.59, 3.72, 40.63], [-1.16, 3.16, 39.48], [-0.83, 4.87, 38.35], [-13.58, 3.73, 36.17], [-0.83, 4.88, 33.96], [-1.18, 3.18, 32.82], [-13.6, 3.78, 31.66], [-1.85, 7.71, 42.83], [-0.49, 6.58, 40.63], [-2.17, 6.01, 39.48], [-1.83, 7.73, 38.35], [-0.49, 6.59, 36.17], [-1.82, 7.74, 33.98], [-2.18, 6.01, 32.86], [-0.51, 6.63, 31.71], [-2.85, 2.57, 42.83], [-1.5, 1.44, 40.63], [-3.18, 0.87, 39.48], [-2.84, 2.58, 38.35], [-1.5, 1.45, 36.17], [-2.84, 2.59, 33.98], [-3.19, 0.88, 32.88], [-1.56, 1.44, 31.72], [-12.93, 7.14, 42.83], [-11.57, 6.01, 40.63], [-13.25, 5.44, 39.48], [-12.91, 7.15, 38.35], [-11.57, 6.02, 36.17], [-12.91, 7.17, 33.95], [-13.25, 5.46, 32.81], [-11.58, 6.04, 31.62], [-13.93, 2.0, 42.83], [-12.58, 0.87, 40.63], [-0.15, 0.3, 39.48], [-13.92, 2.01, 38.35], [-12.58, 0.88, 36.17], [-13.92, 2.05, 33.95], [-0.15, 0.34, 32.84], [-12.57, 0.9, 31.71]], "relaxed_positions_A": [[-4.62, 0.51, 7.57], [-7.41, 2.21, 7.65], [-8.81, 3.61, 9.09], [-6.55, 0.55, 9.27], [-5.24, 2.1, 10.66], [-7.1, 4.06, 11.08], [-8.31, 0.09, 11.34], [-5.29, 5.99, 11.7], [-6.46, 7.51, 13.2], [-8.81, 4.48, 13.2], [-7.64, 6.0, 14.72], [-4.7, 0.0, 15.2], [-5.88, 4.0, 15.2], [-7.64, 2.0, 15.69], [-8.81, 3.51, 17.2], [-6.46, 0.48, 17.2], [-5.29, 2.0, 18.72], [-7.05, 4.0, 19.2], [-8.23, 0.0, 19.2], [-5.29, 6.0, 19.68], [-6.46, 7.51, 21.2], [-8.81, 4.48, 21.2], [-7.64, 6.0, 22.71], [-4.7, 0.0, 23.2], [-5.88, 4.0, 23.2], [-7.64, 2.0, 23.68], [-8.81, 3.51, 25.2], [-6.46, 0.48, 25.2], [-5.32, 2.0, 26.68], [-7.15, 3.93, 27.34], [-7.7, 7.44, 27.33], [-5.4, 6.0, 27.63], [-5.09, 6.47, 29.95], [-8.52, 3.81, 29.77], [-5.7, 3.22, 29.86], [-2.08, 7.7, 29.43], [-14.02, 0.51, 7.57], [-2.71, 2.21, 7.65], [-4.11, 3.61, 9.09], [-1.85, 0.55, 9.27], [-0.54, 2.1, 10.66], [-2.4, 4.06, 11.08], [-3.61, 0.09, 11.34], [-0.59, 5.99, 11.7], [-1.76, 7.51, 13.2], [-4.11, 4.48, 13.2], [-2.94, 6.0, 14.72], [0.0, 0.0, 15.2], [-1.18, 4.0, 15.2], [-2.94, 2.0, 15.69], [-4.11, 3.51, 17.2], [-1.76, 0.48, 17.2], [-0.59, 2.0, 18.72], [-2.35, 4.0, 19.2], [-3.53, 0.0, 19.2], [-0.59, 6.0, 19.68], [-1.76, 7.51, 21.2], [-4.11, 4.48, 21.2], [-2.94, 6.0, 22.71], [0.0, 0.0, 23.2], [-1.18, 4.0, 23.2], [-2.94, 2.0, 23.68], [-4.11, 3.51, 25.2], [-1.76, 0.48, 25.2], [-0.49, 1.95, 26.7], [-2.53, 3.71, 27.3], [-3.68, 7.79, 26.86], [-1.18, 5.99, 27.55], [-13.0, 7.41, 29.82], [-3.02, 2.44, 29.75], [-1.0, 5.03, 29.84], [-14.06, 2.09, 29.38], [-9.32, 0.51, 7.57], [-12.11, 2.21, 7.65], [-13.51, 3.61, 9.09], [-11.25, 0.55, 9.27], [-9.94, 2.1, 10.66], [-11.8, 4.06, 11.08], [-13.01, 0.09, 11.34], [-10.0, 5.99, 11.7], [-11.16, 7.51, 13.2], [-13.51, 4.48, 13.2], [-12.34, 6.0, 14.72], [-9.4, 0.0, 15.2], [-10.58, 4.0, 15.2], [-12.34, 2.0, 15.69], [-13.51, 3.51, 17.2], [-11.16, 0.48, 17.2], [-9.99, 2.0, 18.72], [-11.75, 4.0, 19.2], [-12.93, 0.0, 19.2], [-9.99, 6.0, 19.68], [-11.16, 7.51, 21.2], [-13.51, 4.48, 21.2], [-12.34, 6.0, 22.71], [-9.4, 0.0, 23.2], [-10.58, 4.0, 23.2], [-12.34, 2.0, 23.68], [-13.51, 3.51, 25.2], [-11.16, 0.48, 25.2], [-9.9, 1.88, 26.69], [-11.5, 4.08, 27.05], [-12.85, 7.37, 27.08], [-10.15, 6.4, 27.47], [-7.68, 0.66, 29.83], [-11.95, 4.09, 29.77], [-9.9, 6.46, 29.85], [-10.61, 1.46, 29.34], [-11.91, 4.29, 42.91], [-10.55, 3.16, 40.7], [-12.23, 2.59, 39.55], [-11.89, 4.3, 38.42], [-10.55, 3.17, 36.24], [-11.89, 4.32, 34.0], [-12.23, 2.62, 32.86], [-10.54, 3.14, 31.71], [-9.89, 6.57, 42.91], [-8.54, 5.44, 40.7], [-10.22, 4.87, 39.55], [-9.88, 6.59, 38.42], [-8.54, 5.45, 36.24], [-9.9, 6.58, 34.01], [-10.22, 4.87, 32.84], [-8.55, 5.41, 31.77], [-10.9, 1.43, 42.91], [-9.55, 0.3, 40.7], [-11.22, 7.73, 39.55], [-10.89, 1.45, 38.42], [-9.54, 0.31, 36.24], [-10.89, 1.45, 34.01], [-11.23, 7.74, 32.84], [-9.51, 0.26, 31.71], [-6.87, 6.0, 42.91], [-5.52, 4.87, 40.7], [-7.19, 4.3, 39.55], [-6.86, 6.02, 38.42], [-5.51, 4.88, 36.24], [-6.87, 6.0, 34.06], [-7.21, 4.27, 32.92], [-5.55, 4.84, 31.85], [-7.88, 0.86, 42.91], [-6.52, 7.73, 40.7], [-8.2, 7.16, 39.55], [-7.86, 0.88, 38.42], [-6.52, 7.74, 36.24], [-7.89, 0.86, 34.04], [-8.2, 7.15, 32.89], [-6.5, 7.71, 31.81], [-8.88, 3.71, 42.91], [-7.53, 2.59, 40.7], [-9.21, 2.02, 39.55], [-8.87, 3.73, 38.42], [-7.53, 2.6, 36.24], [-8.88, 3.72, 34.03], [-9.2, 2.0, 32.85], [-7.51, 2.54, 31.76], [-3.85, 5.43, 42.91], [-2.49, 4.3, 40.7], [-4.17, 3.73, 39.55], [-3.83, 5.45, 38.42], [-2.49, 4.31, 36.24], [-3.83, 5.42, 34.06], [-4.18, 3.71, 32.91], [-2.49, 4.28, 31.71], [-4.86, 0.29, 42.91], [-3.5, 7.16, 40.7], [-5.18, 6.59, 39.55], [-4.84, 0.31, 38.42], [-3.5, 7.17, 36.24], [-4.84, 0.3, 34.06], [-5.17, 6.57, 32.98], [-3.54, 7.15, 31.83], [-5.86, 3.14, 42.91], [-4.51, 2.01, 40.7], [-6.19, 1.45, 39.55], [-5.85, 3.16, 38.42], [-4.51, 2.02, 36.24], [-5.87, 3.14, 34.06], [-6.19, 1.42, 32.93], [-4.52, 2.03, 31.79], [-0.83, 4.86, 42.91], [-13.57, 3.73, 40.7], [-1.15, 3.16, 39.55], [-0.81, 4.87, 38.42], [-13.57, 3.74, 36.24], [-0.82, 4.87, 34.01], [-1.17, 3.17, 32.84], [-13.58, 3.77, 31.69], [-1.83, 7.71, 42.91], [-0.48, 6.58, 40.7], [-2.16, 6.02, 39.55], [-1.82, 7.73, 38.42], [-0.48, 6.59, 36.24], [-1.81, 7.73, 34.03], [-2.17, 6.02, 32.89], [-0.49, 6.63, 31.74], [-2.84, 2.57, 42.91], [-1.49, 1.44, 40.7], [-3.16, 0.88, 39.55], [-2.83, 2.59, 38.42], [-1.48, 1.45, 36.24], [-2.83, 2.58, 34.04], [-3.17, 0.87, 32.91], [-1.55, 1.44, 31.74], [-12.91, 7.14, 42.91], [-11.56, 6.01, 40.7], [-13.24, 5.44, 39.55], [-12.9, 7.16, 38.42], [-11.56, 6.02, 36.24], [-12.9, 7.17, 34.01], [-13.25, 5.46, 32.85], [-11.6, 6.04, 31.66], [-13.92, 2.0, 42.91], [-12.57, 0.87, 40.7], [-0.14, 0.3, 39.55], [-13.91, 2.02, 38.42], [-12.56, 0.88, 36.24], [-13.91, 2.05, 34.01], [-0.14, 0.34, 32.87], [-12.57, 0.91, 31.73]], "largest_force_eV_per_A": 0.025}, "notes_on_the_results": {"known_limit": "An outer plane is only partly filled on CdAs₂(100) (which keeps Cd of a plane of Cd₂). Such a face's bare levels may be far from a real surface's, and so may the line-up where the crystals hardly bond. The crystals have begun to react or mix, which the values include, where atoms have lost at least half of their shortest bonds to their own crystal and are bonded to the other: 1 As of CdAs₂ (from As to Ti). Against measurements of liquid metals on crystals with a gap, this method's works of separation did worse than predicting no change. They are those of ideal, clean faces, and can be many times the measured ones, above all on diamond, SiC and nitrides. Our DFT code often warns that a k-mesh, which is shifted off Γ, lacks the crystal's symmetry. For 107 bulk crystals with that warning, the HSE06 gaps were within 0.1 eV of VASP's. Its effect on the slabs is untested.", "warnings": ["The Fermi level has reached r²SCAN's own conduction band, whose carriers hold it back, so the barriers are less sure. The edges are read just behind the relaxed atoms.", "The interface has rearranged, moving an atom of Cd in CdAs₂ by 6.0 Å. The work includes that, and another search could end elsewhere."]}, "run_times": ["structure search with the learned potential PET-MAD and D3 (220 atoms): 513 s on 16 vCPUs (AMD EPYC).", "r²SCAN+rVV10 potentials and edges of a bulk crystal in our DFT code (6 atoms): 7 s on 16 vCPUs (AMD EPYC).", "HSE06 band edges of a bulk crystal in our DFT code (6 atoms): 24 s on 16 vCPUs (AMD EPYC).", "r²SCAN+rVV10 relaxation of a slab in our DFT code, 3 runs (108 to 220 atoms): 173 to 969 s each on 16 vCPUs (AMD EPYC, Intel Xeon).", "r²SCAN+rVV10 single point of a slab in our DFT code, 3 runs (108 to 220 atoms): 86 to 672 s each on 16 vCPUs (AMD EPYC, Intel Xeon)."]}